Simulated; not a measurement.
{"formula": "LaIr2GaP", "space_group": "P4/nmm", "property": "orbital make-up of the electronic states", "method": {"name": "r²SCAN, with Löwdin's projections of the states", "program": "our DFT code", "known_error": "In our tests on 61 crystals, our DFT code and VASP agreed within 0.05 eV on a centre and 1 point on a share nine times in ten, but another choice of orbitals often changes a share by 10 to 60% of itself, and typically moves a centre by 0.1 eV, or by 0.3 for an early metal's d and 0.7 for a metal's p."}, "notes": ["Our DFT code projects the states on free atoms' orbitals, made orthogonal by Löwdin's method, and our own script averages over energy, so counts and shares are approximate.", "A shell's centre is the mean energy of the middle 80% of its filled states, over all its element's atoms, and its marks are the means around their 10% and 90% points. Its count includes its share of the bonds, so a formally empty shell has one too.", "Energies are from the Fermi level, and states are counted down to −12 eV, or −17 for La 5d, Ga 4s, Ga 4p and P 3p. A shell may have gaps between its marks, so its centre is a mean and needn't be a level. Weight in a distant band can pull a mark far out, and the centre too.", "Densities of states are of both spins, and are converged to about 5%, except beside narrow peaks and in dips. Those at the Fermi level are averaged over about 0.1 eV, so beside a steep edge they take in its tail.", "The rest of the states lies in shells that aren't named, such as most elements' outer s, or in no orbital, as between the atoms. Most metals' empty p shells aren't projected on, so their neighbours' counts and shares take in part of that weight.", "The d shell of La is wide enough to take in part of the neighbours' states, so its weight in the filled states and at the Fermi level can be too high.", "The f shell of La is empty in the free atom, so its count is mixed in from other states, and its weight in the filled states and at the Fermi level depends much on the projection.", "These states are calculated without spin–orbit coupling, which would split Ir 5d."], "values": {"filled_shells": {"La 5d": {"electrons_per_atom": 2.2, "centre_eV": -3.23, "lower_mark_eV": -8.6, "upper_mark_eV": -0.3}, "La 4f": {"electrons_per_atom": 0.2, "centre_eV": -2.16, "lower_mark_eV": -5.1, "upper_mark_eV": -0.2}, "Ir 5d": {"electrons_per_atom": 7.9, "centre_eV": -3.27, "lower_mark_eV": -6.0, "upper_mark_eV": -1.4}, "Ga 4s": {"electrons_per_atom": 1.1, "centre_eV": -6.87, "lower_mark_eV": -9.3, "upper_mark_eV": -2.0}, "Ga 4p": {"electrons_per_atom": 2.1, "centre_eV": -3.54, "lower_mark_eV": -8.6, "upper_mark_eV": -0.3}, "P 3p": {"electrons_per_atom": 3.4, "centre_eV": -5.6, "lower_mark_eV": -7.5, "upper_mark_eV": -1.8}}, "states_at_the_fermi_level_per_eV_per_atom": 0.57, "mean_states_per_eV_per_atom_in_ranges_from_the_fermi_level": {"−1.5 to 0 eV": 0.44, "−0.3 to 0 eV": 0.67, "0 to 0.3 eV": 0.49, "0 to 1.5 eV": 0.5}, "shares_at_the_fermi_level_percent": {"Ir 5d": 34, "La 5d": 22, "Ga 4p": 21, "P 3p": 10, "La 4f": 3, "Ga 4s": 2, "the rest": 8}, "states_at_the_fermi_level_per_eV_per_atom_of_its_element": {"La 5d": 0.64, "La 4f": 0.095, "Ir 5d": 0.48, "Ga 4s": 0.045, "Ga 4p": 0.59, "P 3p": 0.29}}, "structure": {"origin_choice": 2, "cell": {"a": 4.122, "c": 10.404}, "sites": [["La", "2c", 0.25, 0.25, 0.2507], ["Ir", "2a", 0.75, 0.25, 0], ["Ir", "2c", 0.25, 0.25, 0.6507], ["Ga", "2b", 0.75, 0.25, 0.5], ["P", "2c", 0.25, 0.25, 0.872]], "relaxed_in": "r²SCAN", "starting_structure": "a guess, made by putting other elements into another crystal's structure, and relaxing or resizing it with learned potentials"}, "ground_state": {"method": "r²SCAN", "program": "our DFT code", "energy_above_hull_meV_per_atom": 23, "magnetic_order": "none"}, "notes_on_the_results": {"notes": ["Within 1.5 eV of the Fermi level the density of states, per eV and atom and averaged over about 0.1 eV, is highest (0.98) at +0.60 eV. It stays above half of that from +0.33 to +0.88 eV. Within 1.5 eV of the Fermi level it is lowest (0.24) at the upper end of that range."]}, "run_times": {"this_property": ["Our DFT code, r²SCAN single point with density of states (10 atoms, 324 k-points, 1,792-point k-mesh for the density of states): 19 s on 16 vCPUs (AMD EPYC)."]}}